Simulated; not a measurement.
{"formula": "KMnSe2", "space_group": "P-1", "property": "effective masses", "method": {"name": "r²SCAN+rVV10 without spin–orbit coupling or phonons, as the bare bands' conductivity masses, averaged over each edge's carriers at 300 K", "program": "The DFT code and BoltzTraP2 26.3.1", "known_error": "We have no test on magnets, whose masses depend strongly on the functional."}, "notes": ["A carrier's mass is the harmonic mean over directions.", "The distance to the next band is the least at one k-point, among the states within 0.1 eV of the edge.", "The moments are held in their order, which a real crystal may have lost at 300 K. Another order, even of nearly the same energy, can halve or double a heavy mass.", "The remaining notes are on the crystal's structure and ground state.", "Without a U, the gap in r²SCAN+rVV10 of a compound with moments on an open d shell can be several times too narrow.", "r²SCAN+rVV10 can choose the wrong magnetic order, or give one to a crystal that really has none."], "caution": "Some of these results are doubtful; see the notes after them.", "structure": {"cell": {"a": 6.135, "b": 6.511, "c": 6.685, "alpha": 102.49, "beta": 105.44, "gamma": 109.48}, "sites": [["K", "2i", 0.2111, 0.3791, 0.1778], ["Mn", "2i", 0.2466, 0.9879, 0.5129], ["Se", "2i", 0.1649, 0.315, 0.6599], ["Se", "2i", 0.37, 0.9251, 0.2015]], "relaxed_in": "r²SCAN+rVV10", "starting_structure": "a guess, made by putting other elements into another crystal's structure, and relaxing or resizing it with learned potentials"}, "values": {"electron_mass_mₑ": 2.8, "electron_masses_by_direction_mₑ": {"at 11° from a": 1.2, "at 5° from c": 5.7, "at 3° from the normal to the ac plane": 35}, "electron_density_of_states_mass_mₑ": 4.8, "effective_density_of_conduction_states_at_300_K_per_cm3": 2.6e+20, "distance_to_the_next_conduction_band_of_its_spin_eV": 0.08, "hole_mass_mₑ": 1.9, "hole_masses_by_direction_mₑ": {"at 16° from a": 0.91, "at 11° from [111]": 2.2, "at 7° from [01−1]": 17}, "hole_density_of_states_mass_mₑ": 4.1, "effective_density_of_valence_states_at_300_K_per_cm3": 2.1e+20, "distance_to_the_next_valence_band_of_its_spin_eV": 0.1}, "ground_state": {"method": "r²SCAN+rVV10", "program": "dft", "energy_above_hull_meV_per_atom": 84, "magnetic_order": "antiferromagnetic"}, "notes_on_the_results": {"notes": ["The gap of these bands, 0.37 eV, is well under HSE06's, 0.94, but HSE06 can overstate the gaps of such compounds, so either may be the nearer.", "The real crystal may be a metal, without these band edges.", "The magnetic cell is twice as large as the crystal's primitive cell. That folds the bands, so the next band can be the same one, brought from another wavevector.", "The remaining notes are on the crystal's structure and ground state.", "The crystal's relaxation began in space group C2/c with 8 atoms in the primitive cell, and didn't keep that symmetry."]}, "run_times": {"this_property": ["r²SCAN+rVV10 single point with band energies, 6 runs (16 atoms, 240 k-points, spin-polarised): from 63 s (bands at 264 k-points) to 4.5 min (bands at 320 k-points) on 16 vCPUs, summing to 14 min.", "BoltzTraP2, band interpolation and Boltzmann transport (16 atoms, 12 bands, 588 irreducible k-points): 6 s on 4 vCPUs (AMD EPYC).", "Together these used 3.8 vCPU-hours."]}}